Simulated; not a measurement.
{"property": "nucleation of a metal on a surface: a small cluster, flat against heaped", "metal": "Cu", "atoms": 5, "substrate": "Si(110), with one H on each top Si atom", "series": ["Cu clusters on Si(110), with one H on each top Si atom, by the number of atoms", "Clusters of 5 atoms on Si(110), with one H on each top Si atom, by the metal", "Clusters of 5 Cu atoms, by the substrate"], "slab": "The slab was cut from the bulk crystal, with 5 atomic layers and an H-capped back. The lowest layer and its H are held. Its cell has 84 atoms.", "method": "Plane-wave PAW DFT, with a dipole correction, a 2×2 k-mesh shifted off Γ and 0.03 eV of Gaussian smearing, from which the energies are extrapolated to none. r²SCAN+rVV10 (cutoff 510 eV) chose the structures. PBEsol (510 eV) and rev-vdW-DF2 (510 eV) relaxed those again wherever they give a value, with no wider search. All are on r²SCAN+rVV10's lattice. In the DFT code each final energy had a search for lower electronic states with collinear spins, which doesn't try every magnetic order. There is no spin–orbit, zero-point or thermal term, and no vibrations were calculated. The free atom is in each method's lowest state, which needn't be the real atom's.", "search": "The learned potentials PET-MAD-S v1.6.0 and PET-OMat-S v1.0.0 (with D3) and a third one relaxed 470 random, grown and altered starts, and any that split or came within 4.3 Å of its periodic image was dropped. r²SCAN+rVV10 at 450 eV on a 1×1 k-mesh shifted off Γ began to relax 20 of their low structures, and went on with 12, of which 4 had the full settings. A potential also chose some of the relaxations' steps, but every structure here ends on DFT's own forces (at most 0.06 eV/Å, or 0.08 in the other relaxed methods).", "definitions": "A cluster is heaped if an atom sits on top of others, or stands over 1.2 Å above one and clearly further from the slab, so an upright one counts. Any other is called flat, and can be tilted, puckered or even three-dimensional. Either may be a saddle. One under which a bond of the slab has parted counts apart, as reacted. Reactions, alloying and defects weren't searched for. But for their difference, the energies are of the lower of flat and heaped, and a positive binding is a gain.", "known_errors": "This method missed our own marks against measurements. In r²SCAN+rVV10, dimers' binding on metals had a median error of 47% (0.09 eV; always guessing the measured median gives 34%), too strong in 6 of 14, with the right sign in 10 of 11 changes over 0.1 eV. Lone atoms' binding, nearly all on metals, had a median error of 26% (0.53 eV; always guessing the measured median gives 15%), too strong in 21 of 26, with the right sign in 48 of 62 changes over 0.1 eV. Whether the flat cluster of six is the lower gave the observed wetting in 50 of 59 pairs, and wrongly said 'wets' in 9 and 'does not wet' in 0, while guessing that metals alone are wetted gets 50. No nitride, silica or passivated face was among these. A search of twice the effort from another seed, on 25 random pairs of this sort, ended over 0.1 eV lower for 8 of 129 structures and as much higher for 1 (by at most 1.2 eV, or 11% of that one's binding against free atoms). It found 6 forms that the first hadn't, and missed 3. With a denser mesh (and a metal one layer thicker) or a wider sheet, the binding per atom of 12 clusters of four against free atoms moved by at most 0.09 eV (2%). Heaped less flat moved by at most 0.11 eV (10% of its mean size), but for one case whose new search missed the lowest heap, by 2.0 eV.", "doubts": ["Some of these results are doubtful; see the notes after them."], "energies_eV": {"binding per atom, against lone adatoms": {"r²SCAN+rVV10": 0.59, "PBEsol": 0.34, "rev-vdW-DF2": 0.74}, "binding of the last atom, against a lone adatom": {"r²SCAN+rVV10": 0.24, "PBEsol": -0.15, "rev-vdW-DF2": 0.67}, "energy per atom over the bulk metal": {"r²SCAN+rVV10": 1.75, "PBEsol": 1.6, "rev-vdW-DF2": 1.52}, "binding per atom, against free atoms": {"r²SCAN+rVV10": 2.38, "PBEsol": 2.47, "rev-vdW-DF2": 2.08}, "binding against two clusters, of 3 and 2 atoms": {"r²SCAN+rVV10": 1.29, "rev-vdW-DF2": 1.19}}, "agreement_on_the_sign": {"binding per atom, against lone adatoms": "all 3 methods agree"}, "forms_not_found": {"flat": "Of the flat structures that r²SCAN+rVV10 followed, 7 reacted with the surface."}, "reacted_over_the_lowest_intact_in_r²SCAN+rVV10_eV": -3.68, "structures_in_r²SCAN+rVV10": {"surface_cell_ang": [[11.53, 0.0], [0.0, 10.87]], "heaped": {"shape": "three-dimensional", "raised_atoms": 2, "distances_between_neighbours_ang": [2.29, 2.3, 2.34, 2.35, 2.38, 2.38, 2.41], "each_atom's_nearest_in_the_slab_ang": ["H 3.72", "H 1.63, Si 2.36", "H 1.66, Si 2.28", "H 3.70", "H 1.65, Si 2.38, Si 2.71"], "heights_over_the_clean_slab's_highest_atom_but_H_ang": [4.06, 1.88, 2.22, 4.14, 2.1], "largest_move_of_a_slab_atom_but_H_ang": 0.17, "atoms'_Hirshfeld_moments_muB": [0.2, 0.0, 0.1, 0.2, 0.0], "moment_of_the_cell_muB": 1.0, "highest_filled_and_lowest_empty_level_on_the_mesh_from_the_vacuum_eV": [-3.83, -3.53], "binding_within_the_cluster_lifted_off_and_frozen_eV": 9.13, "binding_of_that_frozen_cluster_to_the_slab_eV": 2.79, "distance_to_its_periodic_image_ang": 8.0, "atoms_from_its_middle_ang": ["Cu 1.04 0.76 1.18", "Cu 1.98 0.86 -1.00", "Cu -0.30 0.44 -0.66", "Cu -0.88 -0.69 1.26", "Cu -1.83 -1.37 -0.78"], "nearest_slab_atoms_ang": ["H 3.41 1.13 -1.74", "H -2.83 -2.28 -1.73", "H -1.06 1.33 -1.84", "Si -0.87 0.09 -2.84", "Si 3.10 0.12 -2.94", "Si -2.79 -1.26 -2.96", "H 1.16 3.26 -1.67", "Si 1.12 -1.15 -2.75", "H 1.18 -2.12 -1.63", "H -0.79 -4.47 -1.64"]}, "reacted": {"shape": "three-dimensional", "distances_between_neighbours_ang": [2.34, 2.35, 2.38, 2.4, 2.41, 2.42, 2.6], "each_atom's_nearest_in_the_slab_ang": ["H 1.65, H 1.74, Si 2.40", "H 1.61, Si 2.29, Si 2.59", "H 1.61, H 1.74, Si 2.35", "H 1.69, H 1.75, Si 2.39, Si 2.49, Si 2.55", "H 1.66, H 1.72, Si 2.29"], "heights_over_the_clean_slab's_highest_atom_but_H_ang": [1.35, 1.9, 2.13, 1.22, 2.16], "slab_bonds_parted": {"H–Si": 3}, "largest_move_of_a_slab_atom_but_H_ang": 0.2, "atoms'_Hirshfeld_moments_muB": [0.0, 0.0, 0.2, 0.1, 0.1], "moment_of_the_cell_muB": 1.0, "highest_filled_and_lowest_empty_level_on_the_mesh_from_the_vacuum_eV": [-4.8, -4.49], "distance_to_its_periodic_image_ang": 7.3, "atoms_from_its_middle_ang": ["Cu -2.34 0.18 -0.40", "Cu -0.79 -1.58 0.15", "Cu -0.23 0.95 0.38", "Cu 1.96 1.26 -0.53", "Cu 1.41 -0.82 0.41"], "nearest_slab_atoms_ang": ["H -1.77 1.13 0.82", "H 0.33 -1.71 1.30", "H 3.65 1.22 -0.56", "H 1.36 0.78 1.05", "H -3.84 1.06 -0.58", "Si -2.14 -1.84 -1.68", "Si 1.78 -1.85 -1.61", "Si -0.09 2.03 -1.71", "Si 3.75 2.16 -1.85", "Si 1.79 3.48 -1.77", "Si -0.14 -3.21 -1.75", "H -0.13 -4.15 -0.58", "Si -3.86 2.04 -1.80", "H 1.83 4.35 -0.56", "Si -2.02 -0.62 -3.68"]}}, "lone_adatom": {"binding_against_the_free_atom_eV": {"r²SCAN+rVV10": 1.79, "PBEsol": 2.14, "rev-vdW-DF2": 1.34}, "in_r²SCAN+rVV10": {"each_atom's_nearest_in_the_slab_ang": ["H 1.83, Si 2.35, Si 2.49, Si 2.49, Si 2.57, Si 2.66"], "heights_over_the_clean_slab's_highest_atom_but_H_ang": [-0.05], "largest_move_of_a_slab_atom_but_H_ang": 0.14, "bader_charge_e": 0.13, "atoms'_Hirshfeld_moments_muB": [0.1], "moment_of_the_cell_muB": 1.0, "highest_filled_and_lowest_empty_level_on_the_mesh_from_the_vacuum_eV": [-3.62, -3.42]}}, "free_atom's_unpaired_electrons": {"r²SCAN+rVV10": 1.0, "PBEsol": 1.0, "rev-vdW-DF2": 1.0, "HSE06+D3(BJ)": 1.0}, "bulk_metal_cohesive_energy_eV": {"r²SCAN+rVV10": 4.14, "PBEsol": 4.08, "rev-vdW-DF2": 3.6}, "clean_slab_in_r²SCAN+rVV10": {"band_edges_from_the_vacuum_on_a_2x2_mesh_through_Gamma_eV": [-4.82, -3.58]}, "other_runs": "Those of the lone adatom, the clean slab and the other references are in this pair's record of two atoms, and each smaller cluster's in its own.", "notes_on_the_results": {"doubts": ["The lowest cluster of 4 lies at another depth than this size's, by over 1.5 Å. So a binding that counts from such a one includes a change of place, and can be large and of either sign.", "With 5 Cu a learned potential gave a lower structure that came too near its periodic image, such as an endless chain, so a larger cell may hold a lower and longer shape.", "With 2, 3, 4 and 5 Cu a reacted structure lies lower in r²SCAN+rVV10, so the intact ones that the energies use are only metastable."]}, "run_times": ["relaxations with a learned potential, and not DFT, 5 runs (89 atoms): 1 to 26 s each on one shared H100.", "search for a cluster's structures on the learned potential PET-MAD-S v1.6.0 (89 atoms): 1,085 s on 8 vCPUs (AMD EPYC).", "search for a cluster's structures on the learned potential PET-OMat-S v1.0.0 (89 atoms): 398 s on 8 vCPUs (AMD EPYC).", "r²SCAN+rVV10 points of a first look at a cluster, in the DFT code, 11 runs (89 atoms): 60 to 127 s each on 8 vCPUs (AMD EPYC, AMD EPYC 9755, Intel Xeon).", "r²SCAN+rVV10 points of a first look at a cluster (first steps chosen on PET-MAD-S v1.6.0, corrected to them), in the DFT code, 5 runs (89 atoms): 130 to 299 s each on 8 vCPUs (AMD EPYC 9755, Intel Xeon).", "r²SCAN+rVV10 points of a first look at a cluster (first steps chosen on PET-OMat-S v1.0.0, corrected to them), in the DFT code, 4 runs (89 atoms): 84 to 171 s each on 8 vCPUs (AMD EPYC, AMD EPYC 9755, Intel Xeon).", "r²SCAN+rVV10 points that relax a cluster, in the DFT code, 6 runs (89 atoms): 118 to 1,157 s each on 8 vCPUs (AMD EPYC, AMD EPYC 9755).", "r²SCAN+rVV10 points that relax a cluster (first steps chosen on PET-MAD-S v1.6.0, corrected to them), in the DFT code, 3 runs (89 atoms): 94 to 996 s each on 8 vCPUs (AMD EPYC, AMD EPYC 9755, Intel Xeon).", "r²SCAN+rVV10 points that relax a cluster (first steps chosen on PET-OMat-S v1.0.0, corrected to them), in the DFT code, 2 runs (89 atoms): 80 to 463 s each on 8 vCPUs (AMD EPYC, AMD EPYC 9755).", "r²SCAN+rVV10 points that relax a cluster, with the search for lower states (first steps chosen on PET-MAD-S v1.6.0, corrected to them), in the DFT code (89 atoms): 987 s on 16 vCPUs (Intel Xeon 6975P-C).", "r²SCAN+rVV10 points that relax a cluster, with the search for lower states, in the DFT code (89 atoms): 331 s on 16 vCPUs (AMD EPYC 9755).", "r²SCAN+rVV10 points that relax a cluster, with the search for lower states (first steps chosen on PET-OMat-S v1.0.0, corrected to them), in the DFT code, 2 runs (89 atoms): 333 to 441 s each on 16 vCPUs (Intel Xeon 6975P-C).", "PBEsol points that relax a cluster, with the search for lower states, in the DFT code (89 atoms): 1,288 s on 16 vCPUs (Intel Xeon).", "rev-vdW-DF2 points that relax a cluster, with the search for lower states, in the DFT code (89 atoms): 397 s on 16 vCPUs (Intel Xeon).", "r²SCAN+rVV10 single points of a cluster lifted off its slab, with the search for lower states, in the DFT code (5 atoms): 122 s on 8 vCPUs (AMD EPYC)."]}